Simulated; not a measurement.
{"film": "amorphous In–Zn oxide (In:Zn = 1:1)", "defect": "an added N₂ molecule", "method": "Plane-wave PAW DFT in our DFT code, at the one k-point (¼, ¼, ¼) and at the film's own fixed lattice. r²SCAN found the structures, with the middle of a smooth cutoff at 330 eV in the searches and then at 540 eV. HSE06, DD-PBE0 and HISS are single points at those structures, at 510 eV. DD-PBE0 has 1/ε∞ = 0.248 of exact exchange, by the film's calculated ε∞, and HISS is a double range-separated hybrid. An even number of electrons was relaxed without spin, and then tested for a lower magnetic state in r²SCAN, but not in the hybrids. \"HSE06, relaxed\" is no single point, but has each structure converged again in HSE06. At each charge DFT relaxed starting structures about the site. Where a first round of those gave a form of the wanted sort, with an even number of electrons, a learned potential proposed more. The lowest form of that sort was taken, which needn't be the lowest in the cell. Where hops were searched, it then settled, step by step, into any lower minimum that it reaches with its charge kept, either over less than 0.2 eV or, if that minimum is no hop away, by a way no higher than its lowest hop. The film wasn't annealed about it. Only whole, neutral N₂ was searched. The first starts lay within about 3.5 Å of the chosen O, and were followed wherever they relaxed to. No dispersion correction was added, which would lower a molecule's energy in the film. Its turning and rattling are treated as harmonic vibrations, which is crude in a wide void. A formation energy counts from the free molecule at rest. A site that has no such form, as one that traps nothing, has no value. Two sites that lead to one form count once. Each quantity is over the sites that have it in all the methods shown, if there are at least four, and a method that lacks over a fifth of its sites isn't shown. Any groups are by the metals about the defect's anion, or for a level or a filling about the O that was taken out.", "film's_making": "The film is modelled by 7 cubic, periodic and stoichiometric cells of 162 atoms, with no surface and no hydrogen of their own. A learned potential cooled each from a melt, at 10 K/ps from 1,900 to 700 K, at no pressure. 5 more of this film's cells were dropped for beginning to crystallise. r²SCAN relaxed the cells to zero pressure, though a cube keeps a shear stress of about 1 GPa, and aged them: it put a vacancy (neutral, and +2) or a proton at each O, or a hydride beside each metal atom, relaxed, undid that and relaxed again, and kept any form that was over 0.04 eV lower with no O–O or metal–metal bond. A wider search can still find lower ones. A sputtered or ALD film isn't made so, and its structure may differ.", "known_errors": {"levels": "At 30 sites of ten such defects in three compositions, r²SCAN's search was repeated with up to twice the starts and other random shakes. Of their 55 forms, 51 kept their energy within 0.05 eV. The other four differed by 0.3 to 0.5 eV (20 to 35% of r²SCAN's mean gap), two each way, so a search can miss a lower form. In cells four times as large, relaxed again in r²SCAN at the lower cutoff and with no new search, 55 formation energies moved by 0.13 eV, and 39 levels by 0.12 (root mean squares; both about 9% of that gap). Those of charged added O, of two holes and of two trapped electrons moved by up to 0.5. At the same structures, 16 r²SCAN levels differed in VASP by 0.04 eV, and 47 formation energies by 0.08 (root mean squares; 3 and 6% of that gap)."}, "lab_check": {"levels": "No energy or level of this defect in an amorphous film was compared with a measurement, so those and their trends with composition are unchecked."}, "density_g/cm³": 6.32, "sites": "7 in 7 cells, each an O that was chosen beside its cell's widest void", "of_which_had_their_hops_searched,_and_so_could_settle_lower": 7, "mean_gap_eV": {"r²SCAN": 0.9, "HSE06": 1.97, "DD-PBE0": 2.64, "HISS": 2.86, "HSE06, relaxed": 2.04}, "the formation energy at charge 0, in eV": {"sites": 7, "mean": {"r²SCAN": 1.26, "HSE06": 1.7, "DD-PBE0": 1.68, "HISS": 1.57, "HSE06, relaxed": 1.69}, "standard_deviation": {"r²SCAN": 0.4, "HSE06": 0.44, "DD-PBE0": 0.44, "HISS": 0.48, "HSE06, relaxed": 0.44}, "least": {"r²SCAN": 0.75, "HSE06": 1.13, "DD-PBE0": 1.11, "HISS": 0.94, "HSE06, relaxed": 1.12}, "most": {"r²SCAN": 1.7, "HSE06": 2.21, "DD-PBE0": 2.19, "HISS": 2.17, "HSE06, relaxed": 2.18}}}